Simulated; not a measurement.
{"series": "Reactions of GaF3 in the gas: abstraction at Ga–F", "what_changes": "the other molecule", "about": "These values are gathered from the members' own records, and the series may have further members that aren't given here. A pair of members is compared in the methods that have both. The methods disagree on it if two put it in opposite orders, each by more than any stated margin, and it's otherwise too close to tell if one is within that margin. Signs are counted likewise. A percentage is null where the mean size is within the margin. Agreement between methods doesn't show that they're right.", "quantities": [{"quantity": "the reaction's enthalpy at 298 K, in kJ/mol", "methods_and_checks": ["Single points in def2-TZVPD in PySCF, on ωB97X-D3(BJ) structures (or in a few cases ωB97X-V's) that the learned potential OrbMol-v2 proposed, with harmonic thermal terms. Each is one reaction of free molecules in the gas, which was listed by rule, and the pair may react faster in another way. Against measurements on small molecules, ωB97M-V missed three of our five marks. Its reaction enthalpies are off by 7 kJ/mol on average (8%) in 27 cases with no transition metal, which passed, and by 20 (24%) in 14 with one, which missed. Its 16 rates of abstraction are off threefold on average, which passed. Its 12 other rates are off twentyfold, and their changes between like cases by 106%, which missed. The worst are its only two of transition metals: Ti(NMe2)4 with NH3 is ten million times too slow, for no known reason, and Fe(CO)4 with H2, which changes spin, 20,000 times too fast. Its 20 activation energies are off by 7 kJ/mol (42%), which missed. In that order CCSD(T), which lacks that Ti case, is off by 6%, 16%, elevenfold, eightfold and 21%. Four more cases have no calculated rate. Nearly all the rates are of silanes and germanes, and none is of Mo, W, Ru, Rh or Ir, nor of an exchange between centres, a silylation, an addition to an oxo or a transfer of O."], "members": [{"member": "GaF3 + CH3 → GaF2 + CH3F", "note": "Its own record has doubts.", "ωB97M-V": 40.7, "PW6B95-D3(BJ)": 34.9, "PBE0-D3(BJ)": 38.8, "r²SCAN-D4": 56.2}, {"member": "GaF3 + GeH3 → GaF2 + GeH3F", "note": "Its own record has doubts.", "ωB97M-V": -22.9, "PW6B95-D3(BJ)": -27.0, "PBE0-D3(BJ)": -22.4, "r²SCAN-D4": -19.9}, {"member": "GaF3 + H → GaF2 + HF", "ωB97M-V": -56.4, "PW6B95-D3(BJ)": -58.3, "PBE0-D3(BJ)": -57.0, "r²SCAN-D4": -53.9}, {"member": "GaF3 + SiCl3 → GaF2 + SiCl3F", "note": "Its own record has doubts.", "ωB97M-V": -142.8, "PW6B95-D3(BJ)": -131.0, "PBE0-D3(BJ)": -125.7, "r²SCAN-D4": -127.1}, {"member": "GaF3 + SiH3 → GaF2 + SiH3F", "note": "Its own record has doubts.", "ωB97M-V": -125.0, "PW6B95-D3(BJ)": -121.1, "PBE0-D3(BJ)": -111.7, "r²SCAN-D4": -110.0}], "agreement": {"margin": 4.0, "all methods": {"on_each_member's_sign": {"agree": 5, "disagree": 0}, "on_each_pair's_order": {"agree": 10, "disagree": 0}}, "PW6B95-D3(BJ) against ωB97M-V": {"on_each_member's_sign": {"agree": 5, "disagree": 0}, "on_each_pair's_order": {"agree": 10, "disagree": 0}, "mean_difference": 0.78, "mean_absolute_difference_as_percent_of_the_mean_size": 7.1, "mean_absolute_difference_in_changes_between_members_as_percent_of_their_mean_size": 9.2}, "PBE0-D3(BJ) against ωB97M-V": {"on_each_member's_sign": {"agree": 5, "disagree": 0}, "on_each_pair's_order": {"agree": 10, "disagree": 0}, "mean_difference": 5.68, "mean_absolute_difference_as_percent_of_the_mean_size": 8.6, "mean_absolute_difference_in_changes_between_members_as_percent_of_their_mean_size": 11.1}, "r²SCAN-D4 against ωB97M-V": {"on_each_member's_sign": {"agree": 5, "disagree": 0}, "on_each_pair's_order": {"agree": 10, "disagree": 0}, "mean_difference": 10.3, "mean_absolute_difference_as_percent_of_the_mean_size": 13.3, "mean_absolute_difference_in_changes_between_members_as_percent_of_their_mean_size": 8.3}}}, {"quantity": "the enthalpy of the fastest path's highest saddle over the free reactants at 298 K, in kJ/mol", "methods_and_checks": ["Single points in def2-TZVPD in PySCF, on ωB97X-D3(BJ) structures (or in a few cases ωB97X-V's) that the learned potential OrbMol-v2 proposed, with harmonic thermal terms. Each is one reaction of free molecules in the gas, which was listed by rule, and the pair may react faster in another way. Against measurements on small molecules, ωB97M-V missed three of our five marks. Its reaction enthalpies are off by 7 kJ/mol on average (8%) in 27 cases with no transition metal, which passed, and by 20 (24%) in 14 with one, which missed. Its 16 rates of abstraction are off threefold on average, which passed. Its 12 other rates are off twentyfold, and their changes between like cases by 106%, which missed. The worst are its only two of transition metals: Ti(NMe2)4 with NH3 is ten million times too slow, for no known reason, and Fe(CO)4 with H2, which changes spin, 20,000 times too fast. Its 20 activation energies are off by 7 kJ/mol (42%), which missed. In that order CCSD(T), which lacks that Ti case, is off by 6%, 16%, elevenfold, eightfold and 21%. Four more cases have no calculated rate. Nearly all the rates are of silanes and germanes, and none is of Mo, W, Ru, Rh or Ir, nor of an exchange between centres, a silylation, an addition to an oxo or a transfer of O."], "members": [{"member": "GaF3 + CH3 → GaF2 + CH3F", "note": "Its own record has doubts.", "ωB97M-V": 114.3, "PW6B95-D3(BJ)": 89.4, "PBE0-D3(BJ)": 93.4, "r²SCAN-D4": 81.6}, {"member": "GaF3 + GeH3 → GaF2 + GeH3F", "note": "Its own record has doubts.", "ωB97M-V": -14.7, "PW6B95-D3(BJ)": -24.1, "PBE0-D3(BJ)": -23.6, "r²SCAN-D4": -30.0}, {"member": "GaF3 + H → GaF2 + HF", "ωB97M-V": 23.6, "PW6B95-D3(BJ)": 18.9, "PBE0-D3(BJ)": 14.6, "r²SCAN-D4": -0.6}, {"member": "GaF3 + SiCl3 → GaF2 + SiCl3F", "note": "Its own record has doubts.", "ωB97M-V": -26.2, "PW6B95-D3(BJ)": -29.2, "PBE0-D3(BJ)": -29.9, "r²SCAN-D4": -38.0}, {"member": "GaF3 + SiH3 → GaF2 + SiH3F", "note": "Its own record has doubts.", "ωB97M-V": -41.2, "PW6B95-D3(BJ)": -47.3, "PBE0-D3(BJ)": -45.9, "r²SCAN-D4": -51.3}], "agreement": {"margin": 4.0, "all methods": {"on_each_member's_sign": {"agree": 4, "disagree": 0, "too_close_to_tell": 1}, "on_each_pair's_order": {"agree": 10, "disagree": 0}}, "PW6B95-D3(BJ) against ωB97M-V": {"on_each_member's_sign": {"agree": 5, "disagree": 0}, "on_each_pair's_order": {"agree": 10, "disagree": 0}, "mean_difference": -9.62, "mean_absolute_difference_as_percent_of_the_mean_size": 21.9, "mean_absolute_difference_in_changes_between_members_as_percent_of_their_mean_size": 13.4}, "PBE0-D3(BJ) against ωB97M-V": {"on_each_member's_sign": {"agree": 5, "disagree": 0}, "on_each_pair's_order": {"agree": 10, "disagree": 0}, "mean_difference": -9.44, "mean_absolute_difference_as_percent_of_the_mean_size": 21.5, "mean_absolute_difference_in_changes_between_members_as_percent_of_their_mean_size": 10.7}, "r²SCAN-D4 against ωB97M-V": {"on_each_member's_sign": {"agree": 4, "disagree": 0, "too_close_to_tell": 1}, "on_each_pair's_order": {"agree": 10, "disagree": 0}, "mean_difference": -18.8, "mean_absolute_difference_as_percent_of_the_mean_size": 42.8, "mean_absolute_difference_in_changes_between_members_as_percent_of_their_mean_size": 16.0}}}]}